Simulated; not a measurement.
{"formula": "La4MnZn", "space_group": "C2/m", "property": "altermagnetism and spin splitting", "method": {"name": "r²SCAN", "program": "dft", "known_error": "Its classing of a given order agreed with a second analysis for all 137 antiferromagnets in our tests, so it is as sure as the calculated order and structure."}, "notes": ["These values belong to the calculated collinear order, which may well not be the real one, and another order would have others.", "The remaining notes are on the crystal's structure and ground state.", "r²SCAN can give a metal moments that are too large, or that the real one lacks, and can choose the wrong order."], "structure": {"cell": {"a": 17.776, "b": 5.214, "c": 8.591, "beta": 114.64}, "sites": [["La", "4i", 0.0533, 0, 0.7143], ["La", "4i", 0.185, 0, 0.2661], ["La", "4i", 0.328, 0, 0.0328], ["La", "4i", 0.4048, 0, 0.5739], ["Mn", "4g", 0, 0.2552, 0], ["Zn", "4i", 0.2051, 0, 0.6447]], "relaxed_in": "r²SCAN", "starting_structure": "a guess, made by putting other elements into a known structure and scaling its cell"}, "values": {"is_altermagnet": false, "largest_spin_moment_within_a_sphere_μB": 3.98}, "ground_state": {"method": "r²SCAN", "program": "dft", "energy_above_hull_meV_per_atom": null, "magnetic_order": "antiferromagnetic"}, "notes_on_the_results": {"notes": ["In the calculated order, spins are opposed in all of the Mn–Mn pairs at 2.55 Å and in all at 2.66 Å. The real crystal's pattern can be another.", "It isn't an altermagnet, since a translation takes one spin's atoms to the other's, which makes the two spins' bands the same at every k-point. None of the orders that were searched is one.", "The remaining notes are on the crystal's structure and ground state.", "The crystal's relaxation began in space group C2/c with 12 atoms in the primitive cell, and didn't keep that symmetry."]}}